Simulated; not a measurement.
{"material": "I4/mcm W₂B(101) on F-43m CdTe(110)", "family": "metals on semiconductors and insulators", "design": {"substrate": "CdTe", "film": "W2B", "fit": 1}, "method": "One abrupt interface between two stoichiometric slabs in vacuum, at 0 K, with the film strained to the substrate. Indices are on the axes of each space group's standard setting. Each crystal was relaxed beforehand in r²SCAN+rVV10 in VASP. The learned potential PET-MAD ranked its faces and endings, and with D3 chose the arrangement, and but for magnetic metals and some other magnets set the film's thinning and inner displacements and each slab's far face, which DFT holds as they are. r²SCAN+rVV10 in our DFT code (PAW, 480 eV, dipole correction) relaxed up to 6 Å on each side of the interface, and the same atoms of each slab alone, for up to three pairs of endings. The values are those of the pair with the highest work of separation less the cost of its two cuts, which is the potential's less what the bare slabs gain in DFT. Band edges are those of the unstrained bulk crystals in HSE06, plus any spin–orbit shift from r²SCAN in VASP, lined up by the atoms' potentials in each slab's middle, and followed to the interface along any field there.", "check_against_measurements": {"summary": "The barriers were compared with published measurements on 249 pairs, whatever face was measured and with a pair's two barriers related by its measured gap, and were 0.45 eV off for electrons and 0.53 for holes (root mean square), with the largest misses on wide gaps. Their differences between two substrates under one metal beat predicting none, though for electrons only narrowly without the gaps of over 5 eV, but those between two metals on one substrate didn't: they were 0.44 eV off against 0.38, though 70% of those measured at 0.2 eV or more had the right sign. The works were compared with those of 62 pairs, mostly from liquid drops on ceramics or glass and then raised by 28% (the median by which the solid metals' calculated surface energies exceed their liquids' measured surface tensions), and were 0.76 J/m² too high on average, most of all on nitrides, SiC and diamond, and their differences were worse than predicting none (1.04 against 0.54 J/m²). The dipole is unchecked. Where two metals' barriers were calculated to differ by 0.65 eV or more, the measured difference was typically a third of that, so a ranking of metals is the calculation's, and may not hold in real contacts. The 25 electron barriers that were calculated at 0.6 eV or less, with 1.5 eV or more for holes, were 0.5 eV too low on average. About a fifth of the library was added after this comparison: most of its magnets, ordered alloys and semimetals, every crystal of over 24 atoms, and those with Pr, Nd or a noble gas. Eleven electron barriers with those metals, seven of them Cr's, were then 0.77 eV off, or 0.43 without Cr on BN, which was 2.2 eV too low. Three more were stopped unfinished.", "properties": {"electron barrier": {"bar": "missed, with an error in a change of substrate of 0.63 eV, against a bar of 0.40 and 1.31 for predicting no change", "least_change_taken_as_resolved": "0.65 eV"}, "hole barrier": {"bar": "missed, with an error in a change of substrate of 0.80 eV, against a bar of 0.40 and 1.71 for predicting no change", "least_change_taken_as_resolved": "0.8 eV"}}, "failed": {"a barrier's change between two metals on one substrate": "an error of 0.44 eV, against a bar of 0.40 and 0.38 for predicting no change", "work of separation": "an error in a change of 1.04 J/m², against a bar of 0.45 and 0.54 for predicting no change"}}, "known_limit": "Against measurements of liquid metals on crystals with a gap, this method's works of separation did worse than predicting no change. They are those of ideal, clean faces, and can be many times the measured ones, above all on diamond, SiC and nitrides. Our DFT code often warns that a k-mesh, which is shifted off Γ, lacks the crystal's symmetry. For 107 bulk crystals with that warning, the HSE06 gaps were within 0.1 eV of VASP's. Its effect on the slabs is untested.", "warnings": ["Nothing tests how far the two crystals would react in time, or whether this interface could be grown. Other faces, endings or oxygen contents can give very different values."], "caution": "Some of these results are doubtful; see the notes after them.", "substrate": {"formula": "CdTe", "space_group": "F-43m", "lattice_lengths_A": [6.527, 6.527, 6.527], "face": "(110)", "cells_in_the_ending": 1, "outer_planes_before_relaxing": "CdTe, CdTe at 2.3 Å", "on_the_relaxed_bare_face": "each element's outermost atom lies at a depth of 0.0 Å for Te and 0.8 Å for Cd", "hse06_gap_eV": 1.29, "r2scan_rvv10_gap_without_spin_orbit_coupling_eV": 1.17, "spin_orbit_coupling_included": true, "bare_ionisation_energy_eV": 5.45, "bare_electron_affinity_eV": 4.16}, "film": {"formula": "W2B", "space_group": "I4/mcm", "lattice_lengths_A": [5.542, 5.542, 4.753], "face": "(101)", "cells_in_the_ending": 1, "outer_planes_before_relaxing": "WB, W at 0.6 Å, WB at 1.9 Å, W at 2.4 Å", "on_the_relaxed_bare_face": "each element's outermost atom lies at a depth of 0.0 Å for W and 0.0 Å for B", "note": "The lattice lengths are the unstrained crystal's, and the bare levels the strained film's.", "bare_work_function_eV": 4.5}, "fit": "3 cells of W₂B(101) on 2 of CdTe(110), with [1-1-1] along [1-10], in 60.2 Å² and 103 atoms; the film is strained by +3.2% and −3.8% in the plane and +0.4% along its normal", "values": {"electron_barrier_eV": -0.0, "hole_barrier_eV": 1.3, "work_of_separation_J_per_m2": 1.72, "shortest_distance_across_A": 2.35, "interface_dipole_eV": 0.34}, "standard_errors": {"electron_barrier_eV": 0.2, "hole_barrier_eV": 0.2, "interface_dipole_eV": 0.2}, "definitions": {"electron_barrier_eV": "The substrate's conduction edge less the Fermi level.", "hole_barrier_eV": "The Fermi level less the substrate's valence edge.", "work_of_separation_J_per_m2": "The energy to part the interface into two relaxed slabs, with the film still strained.", "shortest_distance_across_A": "The shortest distance between an atom of the substrate and one of the film.", "interface_dipole_eV": "How far joining raises the film's levels against the substrate's, from where a common vacuum level puts them.", "standard_errors": "Rough allowances for tied endings, a field in a slab, charge in r²SCAN's bands or a semimetal's gap on the k-mesh. They aren't statistical, and leave out the method's own error."}, "search": ["the learned potential PET-MAD, with D3's dispersion, relaxed 32 placings, and has a work of separation of 1.68 J/m² for this one", "CdTe ends, before relaxing and in one cell of its face, in CdTe, CdTe at 2.3 Å", "W₂B ends, before relaxing and in one cell of its face, in WB, W at 0.6 Å, WB at 1.9 Å, W at 2.4 Å"], "other_endings": [], "bonding": "shortest distance across 2.35 Å (B–Cd, the film's atom first); contacts within 1.17 times their covalent radii and 0.7 Å of both atoms' shortest: B–Cd 3.3 per nm² at 2.35–2.60 Å, B–Te 1.7 per nm² at 2.57 Å, W–Cd 10.0 per nm² at 2.81–3.26 Å, W–Te 13.3 per nm² at 2.82–3.27 Å", "structure": {"cell_A": [[4.615, 0.0, 0.0], [0.0, 13.054, 0.0], [0.0, 0.0, 48.0]], "symbols": "Cd Te Cd Te Cd Te Cd Te Cd Te Cd Te Cd Te Cd Te Cd Te Cd Te Cd Te Cd Te Cd Te Cd Te Cd Te Cd Te Cd Te Cd Te Cd Te Cd Te W B W W B W W B W W B W W B W W B W W B W W B W W B W W B W W B W W B W W B W W B W W B W W B W W B W W B W W B W W B W W B W", "substrate_atoms": 40, "positions_from_the_learned_potential_A": [[2.3, 3.73, 7.71], [4.61, 5.04, 6.91], [4.61, 12.99, 9.33], [2.3, 1.58, 9.45], [2.31, 3.26, 11.72], [0.0, 4.9, 11.72], [0.0, 6.53, 14.02], [2.31, 1.63, 14.02], [2.31, 3.26, 16.33], [0.0, 4.9, 16.33], [0.0, 0.0, 18.64], [2.31, 1.63, 18.64], [2.31, 3.26, 20.95], [0.0, 4.9, 20.95], [0.0, 0.0, 23.25], [2.31, 1.63, 23.25], [2.34, 3.27, 25.52], [0.01, 4.91, 25.65], [4.55, 12.53, 27.99], [1.91, 1.6, 27.95], [2.3, 10.26, 7.71], [4.61, 11.57, 6.91], [4.61, 6.46, 9.33], [2.3, 8.11, 9.45], [2.31, 9.79, 11.72], [0.0, 11.42, 11.72], [0.0, 13.05, 14.02], [2.31, 8.16, 14.02], [2.31, 9.79, 16.33], [0.0, 11.42, 16.33], [0.0, 6.53, 18.64], [2.31, 8.16, 18.64], [2.31, 9.79, 20.95], [0.0, 11.42, 20.95], [0.0, 6.53, 23.25], [2.31, 8.16, 23.25], [2.4, 9.84, 25.44], [0.08, 11.42, 25.48], [4.07, 5.48, 28.39], [2.56, 9.76, 28.43], [0.4, 0.54, 41.09], [0.1, 2.8, 41.06], [2.44, 2.31, 40.69], [1.01, 4.31, 39.55], [3.35, 3.73, 39.09], [0.07, 1.72, 38.87], [2.31, 2.3, 37.64], [3.62, 0.29, 37.38], [4.42, 4.1, 37.07], [4.6, 1.77, 35.83], [2.32, 1.21, 35.55], [2.08, 3.55, 35.26], [4.34, 4.13, 34.03], [1.06, 2.1, 33.79], [3.38, 1.57, 33.45], [1.97, 3.61, 32.25], [4.27, 3.08, 31.9], [1.05, 1.07, 31.66], [3.29, 1.62, 30.4], [3.17, 3.89, 30.25], [0.89, 3.38, 29.94], [1.93, 9.24, 41.09], [1.64, 11.5, 41.06], [3.98, 11.02, 40.69], [2.55, 13.01, 39.55], [0.27, 12.43, 39.09], [1.61, 10.42, 38.87], [3.84, 11.0, 37.64], [0.54, 8.99, 37.38], [1.35, 12.8, 37.07], [1.53, 10.48, 35.83], [3.86, 9.92, 35.55], [3.62, 12.25, 35.26], [1.25, 12.83, 34.02], [2.6, 10.8, 33.79], [0.3, 10.29, 33.44], [3.49, 12.3, 32.22], [1.16, 11.79, 31.85], [2.56, 9.76, 31.66], [0.25, 10.28, 30.36], [0.08, 12.61, 30.34], [2.32, 12.2, 29.89], [3.47, 4.89, 41.09], [3.17, 7.15, 41.06], [0.9, 6.67, 40.69], [4.09, 8.66, 39.55], [1.81, 8.08, 39.09], [3.14, 6.07, 38.87], [0.77, 6.65, 37.64], [2.08, 4.64, 37.38], [2.89, 8.45, 37.07], [3.06, 6.12, 35.83], [0.78, 5.57, 35.55], [0.54, 7.9, 35.26], [2.79, 8.49, 34.03], [4.14, 6.44, 33.79], [1.84, 5.93, 33.45], [0.41, 7.95, 32.25], [2.68, 7.45, 31.89], [4.12, 5.4, 31.65], [1.74, 5.98, 30.38], [1.53, 8.23, 30.3], [3.85, 7.79, 29.96]], "relaxed_positions_A": [[2.3, 3.73, 7.71], [4.61, 5.04, 6.91], [4.61, 12.99, 9.33], [2.3, 1.58, 9.45], [2.31, 3.26, 11.72], [0.0, 4.9, 11.72], [0.0, 6.53, 14.02], [2.31, 1.63, 14.02], [2.31, 3.26, 16.33], [0.0, 4.9, 16.33], [0.0, 0.0, 18.64], [2.31, 1.63, 18.64], [2.31, 3.26, 20.95], [0.0, 4.9, 20.95], [0.0, 0.0, 23.25], [2.31, 1.63, 23.25], [2.33, 3.3, 25.53], [-0.01, 4.91, 25.61], [4.49, 12.7, 27.97], [1.89, 1.68, 27.93], [2.3, 10.26, 7.71], [4.61, 11.57, 6.91], [4.61, 6.46, 9.33], [2.3, 8.11, 9.45], [2.31, 9.79, 11.72], [0.0, 11.42, 11.72], [0.0, 13.05, 14.02], [2.31, 8.16, 14.02], [2.31, 9.79, 16.33], [0.0, 11.42, 16.33], [0.0, 6.53, 18.64], [2.31, 8.16, 18.64], [2.31, 9.79, 20.95], [0.0, 11.42, 20.95], [0.0, 6.53, 23.25], [2.31, 8.16, 23.25], [2.4, 9.84, 25.48], [0.09, 11.44, 25.49], [4.11, 5.49, 28.39], [2.61, 9.78, 28.42], [0.42, 0.52, 41.11], [0.12, 2.77, 41.07], [2.46, 2.29, 40.71], [1.03, 4.29, 39.56], [3.37, 3.7, 39.1], [0.09, 1.7, 38.89], [2.33, 2.28, 37.65], [3.64, 0.27, 37.4], [4.45, 4.07, 37.08], [4.62, 1.75, 35.85], [2.34, 1.19, 35.56], [2.1, 3.52, 35.28], [4.36, 4.13, 34.04], [1.06, 2.1, 33.79], [3.38, 1.57, 33.46], [2.0, 3.58, 32.25], [4.28, 3.07, 31.89], [1.06, 1.05, 31.64], [3.29, 1.63, 30.38], [3.14, 3.9, 30.21], [0.88, 3.41, 29.96], [1.96, 9.22, 41.11], [1.66, 11.47, 41.07], [4.0, 10.99, 40.71], [2.57, 12.99, 39.56], [0.29, 12.4, 39.1], [1.63, 10.4, 38.89], [3.87, 10.98, 37.65], [0.56, 8.97, 37.4], [1.37, 12.77, 37.08], [1.55, 10.45, 35.85], [3.88, 9.89, 35.56], [3.64, 12.23, 35.28], [1.28, 12.83, 34.02], [2.61, 10.8, 33.79], [0.3, 10.3, 33.44], [3.5, 12.29, 32.21], [1.17, 11.78, 31.84], [2.58, 9.73, 31.67], [0.25, 10.26, 30.35], [0.09, 12.58, 30.31], [2.34, 12.16, 29.9], [3.49, 4.87, 41.11], [3.2, 7.12, 41.07], [0.92, 6.64, 40.71], [4.11, 8.64, 39.56], [1.83, 8.05, 39.1], [3.17, 6.05, 38.89], [0.79, 6.63, 37.65], [2.1, 4.62, 37.4], [2.91, 8.42, 37.08], [3.09, 6.1, 35.85], [0.8, 5.54, 35.56], [0.56, 7.88, 35.28], [2.82, 8.49, 34.04], [4.12, 6.45, 33.76], [1.84, 5.92, 33.46], [0.46, 7.95, 32.27], [2.75, 7.41, 31.94], [4.13, 5.37, 31.65], [1.76, 5.96, 30.38], [1.54, 8.22, 30.17], [3.85, 7.79, 29.99]], "largest_force_eV_per_A": 0.043}, "notes_on_the_results": {"warnings": ["The Fermi level has reached r²SCAN's own conduction band, whose carriers hold it back, so the barriers are less sure. The edges are read just behind the relaxed atoms.", "A negative barrier's size isn't reliable, since the edges were corrected after the charge had settled, and the k-mesh misses the band's extremum. It means that there is little or no barrier, and that the other is about the gap.", "The joined cell has rearranged, moving an atom of Te in CdTe by 1.7 Å, and another search could end elsewhere.", "The crystals have begun to react or mix, and the values include that. These atoms have lost at least half of their shortest bonds to their own crystal, and are bonded to the other: 1 Cd of CdTe (from Te to B)."]}, "run_times": ["structure search with the learned potential PET-MAD and D3 (103 atoms): 162 s on 16 vCPUs (AMD EPYC).", "r²SCAN+rVV10 potentials and edges of a bulk crystal in our DFT code (2 atoms): 4 s on 16 vCPUs (AMD EPYC).", "HSE06 band edges of a bulk crystal in our DFT code (2 atoms): 9 s on 16 vCPUs (AMD EPYC).", "r²SCAN+rVV10 relaxation of a slab in our DFT code, 3 runs (40 to 103 atoms): 48 to 443 s each on 16 vCPUs (Intel Xeon).", "r²SCAN+rVV10 single point of a slab in our DFT code (103 atoms): 296 s on 60 vCPUs (Intel Xeon).", "r²SCAN+rVV10 single point of a slab in our DFT code, 2 runs (40 to 63 atoms): 82 to 96 s each on 16 vCPUs (AMD EPYC, Intel Xeon)."]}